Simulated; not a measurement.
{"subject": "Diffusion of Cu in place of Ru, with one Ru vacancy, along the Σ3 (111)[1-10] symmetric tilt boundary of RuAl (CsCl type)", "series": ["Vacancies, alone or with a guest, diffusing along the Σ3 (111)[1-10] symmetric tilt boundary of RuAl (CsCl type), in which the moving element changes", "Diffusion of Cu in place of Ru, with one Ru vacancy, along grain boundaries of RuAl (CsCl type), in which the boundary changes"], "method": "Plane-wave PAW r²SCAN, at a cutoff of 450 eV, with no spin–orbit coupling, zero-point energy, tunnelling or entropy. The periodic cell has 112 sites and one defect, 8.4 Å from its images. Its size is fixed, as are the atoms at its second boundary, 12.5 Å away. The perfect crystal's cell has 128 sites, and meshes that are about as dense. The perfect crystal's lowest form was also relaxed in r²SCAN in a cell of 432 sites. That changes its lowest energy by -0.15 eV in r²SCAN, and the segregation energies count from there. PBEsol and RPBE take r²SCAN's change. The perfect crystal's barriers are still the smaller cell's. A learned potential proposed the defect's forms and the hops between them, some of several atoms at once, within about 4.5 Å of the boundary. An optimiser of ours then relaxed on r²SCAN's forces the forms that might be lowest, and the forms and saddles of the lowest routes, aiming at 0.03 eV/Å, on 6 k-points and with a Gaussian smearing of 0.25 eV. Those runs had no spin. Hops in which atoms pass from site to site in a ring round the cell, or that take an antisite about half its width from the rest of the defect, were left out. Each relaxed hop was traced from end to end, in steps that move no atom by more than about 1 Å, so a short one may have no points but its ends and its top. No frequencies were calculated. Each energy is a single point on 39 k-points, with a search for lower electronic states, extrapolated from a smearing of 0.15 eV. There the program solves a few k-points and interpolates to the rest, and the search's trials take a coarser mesh. The other methods are such single points on r²SCAN's deciding structures, on 39 k-points, scaled to their own volume of RuAl: PBEsol (360 eV, lengths × 0.9975) and RPBE (360 eV, lengths × 1.0131). Lengths, charges and moments are r²SCAN's. A route is a chain of hops that carries Cu on without end, at least partly along the named direction, and its migration barrier is its highest point over that defect's lowest form. A guest and its vacancy or extra atom travel together, within about half the cell's width, so routes on which they part are left out. Of the host's atoms only Ru was sent from site to site, so forms and routes with antisites weren't sought, though any that turned up count. They could raise or lower the barrier. Each migration barrier counts from the lowest state in its own cell, so where the boundary binds the mover it can have a higher one than the crystal and still carry more.", "known_errors": "In random cases without a gap, a second search, twice as hard and on another potential, changed the easiest direction's value by 0.03 eV on average (2% of the mean value), and by over 0.1 eV in 4 of 32, and the other direction's by 0.02 eV on average (1% of the mean value), and by over 0.1 eV in 3 of 32. In tests, mostly of metals' grain boundaries, a new search in a cell of about twice the area changed the easiest direction's value by 0.15 eV on average (8% of the mean value), and by over 0.1 eV in 7 of 12, and the other direction's by 0.13 eV on average (6% of the mean value), and by over 0.1 eV in 3 of 11. One ordered boundary or interface at 0 K isn't a real one, which is more disordered and has many routes. ", "lab_check": "Too few measurements could be compared to pass or fail our migration barriers in conducting compounds. The mean error of r²SCAN was 1.56 eV for 3 loosely measured activation energies of guests in films of TiN (205% of their size, with all of ours too high). Such measurements disagree widely, and a film may have open gaps between its grains.", "clean_boundary": {"method": "r²SCAN", "crystal": "CsCl type", "sigma": 3, "disorientation_deg": 60.0, "energy_J_m2": 1.557, "excess_volume_A": 0.43, "roomiest_hole_radius_A": 2.08, "roomiest_hole_radius_in_the_bulk_A": 1.67, "repeat_in_coincidence_cells": 1, "found_by": "A search of 1,140 trials on interatomic potentials, ranked by the learned PET-MAD, varied the grains' slide, the boundary's number of atoms and its repeat, at the crystal's composition. r²SCAN relaxed the lowest candidates, and this is the lowest of those that ended soundly, or the simplest that ties with it."}, "in_the_perfect_crystal": [{"defect": "Cu in place of Ru, with one Ru vacancy", "searched": {"PET-MAD": {"starts": 20, "forms": 6, "paths": 9}, "r²SCAN": {"forms": 6, "paths": 5}}, "forms": [{"form": "A", "Cu": {"neighbours_A": {"Al": [2.61, 2.61, 2.61, 2.61, 2.68, 2.68, 2.68, 2.68], "Ru": [2.89, 2.9, 2.9, 2.9, 2.9]}, "next_atom_beyond_those_A": 4.17, "Voronoi_volume_A3": 14.0, "from_the_nearest_Ru_site_A": 0.07, "Bader_charge_e": -0.76}, "emptiest_Ru_site_before_it_was_emptied": {"neighbours_A": {"Al": [2.58, 2.58, 2.58, 2.58, 2.58, 2.58, 2.58, 2.58], "Ru": [2.98, 2.98, 2.98, 2.98, 2.98, 2.98]}, "next_atom_beyond_those_A": 4.22, "Voronoi_volume_A3": 13.3}, "nearest_atom_to_that_site_now_A": 2.6, "Cu_to_that_A": 3.05, "over_the_lowest_form_eV": {"r²SCAN": 0.0}}, {"form": "B", "Cu": {"neighbours_A": {"Al": [2.64, 2.64, 2.64, 2.64, 2.64, 2.64, 2.64, 2.64], "Ru": [2.93, 2.93, 2.93, 2.93, 2.93, 2.93]}, "next_atom_beyond_those_A": 4.22, "Voronoi_volume_A3": 13.7, "from_the_nearest_Ru_site_A": 0.0, "Bader_charge_e": -0.67}, "emptiest_Ru_site_before_it_was_emptied": {"neighbours_A": {"Al": [2.58, 2.58, 2.58, 2.58, 2.58, 2.58, 2.58, 2.58], "Ru": [2.98, 2.98, 2.98, 2.98, 2.98, 2.98]}, "next_atom_beyond_those_A": 4.22, "Voronoi_volume_A3": 13.3}, "nearest_atom_to_that_site_now_A": 2.58, "Cu_to_that_A": 5.97, "over_the_lowest_form_eV": {"r²SCAN": 0.04}}, {"form": "C", "Cu": {"neighbours_A": {"Al": [2.64, 2.64, 2.64, 2.64, 2.64, 2.64, 2.64, 2.64], "Ru": [2.92, 2.93, 2.93, 2.93, 2.93, 2.93]}, "next_atom_beyond_those_A": 4.22, "Voronoi_volume_A3": 13.7, "from_the_nearest_Ru_site_A": 0.0, "Bader_charge_e": -0.71}, "emptiest_Ru_site_before_it_was_emptied": {"neighbours_A": {"Al": [2.58, 2.58, 2.58, 2.58, 2.58, 2.58, 2.58, 2.58], "Ru": [2.98, 2.98, 2.98, 2.98, 2.98, 2.98]}, "next_atom_beyond_those_A": 4.22, "Voronoi_volume_A3": 13.3}, "nearest_atom_to_that_site_now_A": 2.61, "Cu_to_that_A": 7.31, "over_the_lowest_form_eV": {"r²SCAN": 0.07}}, {"form": "D", "Cu": {"neighbours_A": {"Al": [2.63, 2.63, 2.64, 2.64, 2.64, 2.64, 2.64, 2.64], "Ru": [2.91, 2.91, 2.93, 2.94, 2.94, 2.94]}, "next_atom_beyond_those_A": 4.21, "Voronoi_volume_A3": 13.7, "from_the_nearest_Ru_site_A": 0.01, "Bader_charge_e": -0.7}, "emptiest_Ru_site_before_it_was_emptied": {"neighbours_A": {"Al": [2.58, 2.58, 2.58, 2.58, 2.58, 2.58, 2.58, 2.58], "Ru": [2.98, 2.98, 2.98, 2.98, 2.98, 2.98]}, "next_atom_beyond_those_A": 4.22, "Voronoi_volume_A3": 13.3}, "nearest_atom_to_that_site_now_A": 2.58, "Cu_to_that_A": 4.21, "over_the_lowest_form_eV": {"r²SCAN": 0.08}}], "main_hops": [{"hop": 1, "between_forms": ["A", "A"], "atoms_that_move_A": [["Cu", 3.12]], "Cu_at_the_top": {"neighbours_A": {"Al": [2.37, 2.37, 2.37, 2.37]}, "next_atom_beyond_those_A": 3.28, "Voronoi_volume_A3": 17.9, "Bader_charge_e": -0.85}, "top_over_its_two_ends_eV": {"r²SCAN": [1.79, 1.79]}, "top_over_the_lowest_form_eV": {"r²SCAN": 1.79}}, {"hop": 2, "between_forms": ["one that isn't listed", "D"], "atoms_that_move_A": [["Ru", 2.99]], "Ru_at_the_top": {"neighbours_A": {"Al": [2.38, 2.38, 2.38, 2.38]}, "next_atom_beyond_those_A": 3.29, "Voronoi_volume_A3": 17.6, "Bader_charge_e": -1.58}, "top_over_the_lowest_form_eV": {"r²SCAN": 2.25}}, {"hop": 3, "between_forms": ["A", "D"], "atoms_that_move_A": [["Ru", 2.94]], "Ru_at_the_top": {"neighbours_A": {"Al": [2.37, 2.37, 2.39, 2.39]}, "next_atom_beyond_those_A": 3.24, "Voronoi_volume_A3": 17.7, "Bader_charge_e": -1.61}, "top_over_its_two_ends_eV": {"r²SCAN": [2.27, 2.19]}, "top_over_the_lowest_form_eV": {"r²SCAN": 2.27}}], "lowest_route_in_any_direction": {"hops_in_a_repeat": 7, "repeat_A": 2.98, "highest_hop": 3, "migration_barrier_eV": {"r²SCAN": 2.27, "PBEsol": 2.35, "RPBE": 2.11}}}], "at_the_boundary": [{"defect": "Cu in place of Ru, with one Ru vacancy", "searched": {"PET-MAD": {"starts": 50, "forms": 28, "paths": 83}, "r²SCAN": {"forms": 9, "paths": 8, "further_tops_looked_at": 3}}, "forms": [{"form": "A", "Cu": {"height_A": 1.2, "neighbours_A": {"Al": [2.5, 2.55, 2.55, 2.55, 2.76, 2.76, 2.76], "Ru": [2.77, 2.77, 2.78]}, "next_atom_beyond_those_A": 3.95, "Voronoi_volume_A3": 16.1, "from_the_nearest_Ru_site_A": 0.04, "Bader_charge_e": -0.88}, "emptiest_Ru_site_before_it_was_emptied": {"height_A": 1.16, "neighbours_A": {"Ru": [2.32, 2.83, 2.83, 2.83], "Al": [2.56, 2.56, 2.56, 2.6, 2.7, 2.7, 2.7]}, "next_atom_beyond_those_A": 3.96, "Voronoi_volume_A3": 13.6}, "nearest_atom_to_that_site_now_A": 2.36, "Cu_to_that_A": 2.36, "over_the_lowest_form_eV": {"r²SCAN": 0.0}}, {"form": "B", "Cu": {"height_A": 1.26, "neighbours_A": {"Al": [2.44, 2.55, 2.56, 2.56, 2.61, 2.61, 2.61], "Ru": [2.47, 2.76, 2.76, 2.77]}, "next_atom_beyond_those_A": 3.97, "Voronoi_volume_A3": 12.9, "from_the_nearest_Ru_site_A": 0.1, "Bader_charge_e": -1.0}, "emptiest_Ru_site_before_it_was_emptied": {"height_A": 1.16, "neighbours_A": {"Ru": [2.32, 2.83, 2.83, 2.83], "Al": [2.56, 2.56, 2.56, 2.6, 2.7, 2.7, 2.7]}, "next_atom_beyond_those_A": 3.96, "Voronoi_volume_A3": 13.6}, "nearest_atom_to_that_site_now_A": 1.67, "Cu_to_that_A": 4.86, "over_the_lowest_form_eV": {"r²SCAN": 0.55}}, {"form": "C", "Cu": {"height_A": 0.18, "neighbours_A": {"Al": [2.19, 2.31, 2.46, 2.49, 2.59], "Ru": [2.55, 2.63, 2.75, 2.8]}, "next_atom_beyond_those_A": 3.17, "Voronoi_volume_A3": 13.3, "from_the_nearest_Ru_site_A": 2.46, "Bader_charge_e": -1.08}, "emptiest_Ru_site_before_it_was_emptied": {"height_A": 1.16, "neighbours_A": {"Ru": [2.32, 2.83, 2.83, 2.83], "Al": [2.56, 2.56, 2.56, 2.6, 2.7, 2.7, 2.7]}, "next_atom_beyond_those_A": 3.96, "Voronoi_volume_A3": 13.6}, "nearest_atom_to_that_site_now_A": 1.99, "Cu_to_that_A": 2.46, "over_the_lowest_form_eV": {"r²SCAN": 2.2}}], "main_hops": [{"hop": 1, "between_forms": ["B", "one that isn't listed"], "atoms_that_move_A": [["Ru", 2.88]], "Ru_at_the_top": {"height_A": 1.75, "neighbours_A": {"Al": [2.35, 2.36, 2.43, 2.48], "Ru": [2.54]}, "next_atom_beyond_those_A": 3.02, "Voronoi_volume_A3": 16.4, "Bader_charge_e": -1.61}, "top_over_the_lowest_form_eV": {"r²SCAN": 2.32}}, {"hop": 2, "between_forms": ["B", "C"], "atoms_that_move_A": [["Cu", 2.5], ["Ru", 1.32]], "Cu_at_the_top": {"height_A": 0.64, "neighbours_A": {"Al": [2.16, 2.37, 2.39, 2.62], "Ru": [2.38, 2.77, 2.82]}, "next_atom_beyond_those_A": 3.06, "Voronoi_volume_A3": 14.2, "Bader_charge_e": -1.05}, "top_over_its_two_ends_eV": {"r²SCAN": [1.95, 0.3]}, "top_over_the_lowest_form_eV": {"r²SCAN": 2.5}}], "lowest_route_along_[1-10]": {"hops_in_a_repeat": 6, "repeat_A": {"[1-10]": 2.11, "[11-2]": 3.66}, "highest_hop": 2, "migration_barrier_eV": {"r²SCAN": 2.5, "PBEsol": 2.38, "RPBE": 2.27}}, "lowest_route_along_[11-2]": {"hops_in_a_repeat": 6, "repeat_A": {"[1-10]": 2.11, "[11-2]": 3.66}, "highest_hop": 2, "migration_barrier_eV": {"r²SCAN": 2.5, "PBEsol": 2.38, "RPBE": 2.27}}}], "result": {"in the perfect crystal": {"migration_barrier_eV": {"r²SCAN": 2.27, "PBEsol": 2.35, "RPBE": 2.11}}, "along [1-10]": {"migration_barrier_eV": {"r²SCAN": 2.5, "PBEsol": 2.38, "RPBE": 2.27}}, "along [11-2]": {"migration_barrier_eV": {"r²SCAN": 2.5, "PBEsol": 2.38, "RPBE": 2.27}}, "easiest_top_over_the_lowest_state_in_the_perfect_crystal_eV": {"r²SCAN": 1.65, "PBEsol": 1.43, "RPBE": 1.47}, "easiest_direction_less_the_perfect_crystal_eV": {"r²SCAN": 0.23, "PBEsol": 0.04, "RPBE": 0.16}, "with_the_segregation_energy_counted": {"about": "That difference plus the segregation energy is the change in the activation energy of the flux that this defect carries, while it's dilute and in equilibrium with the perfect crystal. A strongly bound one soon fills its sites, and then gains less. Another defect may carry more.", "easiest_direction_less_the_perfect_crystal_eV": {"r²SCAN": -0.63, "PBEsol": -0.91, "RPBE": -0.65}, "agreement": "The methods agree on the sign. In r²SCAN, PBEsol and RPBE that flux has a lower activation energy along the boundary. They span 0.28 eV, or 31% of the largest."}, "log10_rates": {"about": "The common logarithm of (kT/h) exp(−E/kT), per second, with that migration barrier as E. The prefactor is assumed, and entropies and correlation are left out, so it may be off by a few powers of ten. It's for a defect that is already there.", "at_100_C": {"easiest direction": {"r²SCAN": -20.9, "PBEsol": -19.3, "RPBE": -17.8, "spread": 3.1}, "perfect crystal": {"r²SCAN": -17.8, "PBEsol": -18.8, "RPBE": -15.6, "spread": 3.2}}, "at_400_C": {"easiest direction": {"r²SCAN": -5.6, "PBEsol": -4.7, "RPBE": -3.8, "spread": 1.8}, "perfect crystal": {"r²SCAN": -3.8, "PBEsol": -4.4, "RPBE": -2.7, "spread": 1.7}}}}, "structures": {"of": "Cu in place of Ru, with one Ru vacancy, at the boundary, relaxed in r²SCAN", "cell_A": [[8.4373, 0.0, 0.0], [4.2186, 7.3069, 0.0], [0.0, 0.0, 24.9677]], "boundary_at_z_A": 12.48, "symbols": "Al Al Al Al Al Al Al Al Al Al Al Al Ru Ru Ru Ru Ru Ru Ru Ru Al Al Al Al Al Al Al Al Al Al Al Al Al Al Al Al Al Al Al Al Al Al Al Al Al Al Al Al Al Al Al Al Al Al Al Al Al Al Al Al Al Al Al Al Ru Ru Ru Ru Ru Ru Ru Ru Ru Ru Ru Ru Ru Ru Ru Ru Ru Ru Ru Ru Ru Ru Ru Ru Ru Ru Ru Ru Ru Ru Ru Ru Ru Ru Ru Ru Ru Ru Ru Ru Ru Ru Ru Ru Ru Ru Cu", "lowest_form_A": [[4.22, 1.22, 0.0], [2.11, 2.44, 1.96], [2.11, 2.44, 23.01], [6.33, 4.87, 0.0], [4.22, 6.09, 1.96], [4.22, 6.09, 23.01], [8.44, 1.22, 0.0], [6.33, 2.44, 1.96], [6.33, 2.44, 23.01], [10.55, 4.87, 0.0], [8.44, 6.09, 1.96], [8.44, 6.09, 23.01], [2.11, 0.0, 1.16], [2.11, 0.0, 23.81], [4.22, 3.65, 1.16], [4.22, 3.65, 23.81], [6.33, 0.0, 1.16], [6.33, 0.0, 23.81], [8.44, 3.65, 1.16], [8.44, 3.65, 23.81], [2.11, -0.0, 3.76], [4.22, 1.22, 5.38], [2.11, 2.43, 7.14], [2.11, 0.0, 8.78], [4.22, 1.22, 10.54], [2.11, 2.48, 12.5], [4.16, 1.19, 14.43], [2.11, 0.0, 16.06], [2.11, 2.43, 17.84], [4.22, 1.22, 19.59], [2.11, -0.0, 21.19], [4.22, 3.65, 3.76], [6.33, 4.87, 5.38], [4.22, 6.09, 7.14], [4.22, 3.65, 8.74], [6.33, 4.87, 10.54], [4.18, 6.07, 12.5], [6.33, 4.94, 14.43], [4.23, 3.65, 16.24], [4.22, 6.09, 17.84], [6.33, 4.87, 19.59], [4.22, 3.65, 21.21], [6.33, -0.0, 3.76], [8.44, 1.22, 5.38], [6.33, 2.44, 7.13], [6.33, 0.0, 8.75], [8.44, 1.22, 10.54], [6.33, 2.44, 12.47], [8.49, 1.19, 14.43], [6.33, 0.02, 16.24], [6.33, 2.44, 17.83], [8.44, 1.22, 19.59], [6.33, 0.0, 21.21], [8.44, 3.65, 3.76], [10.55, 4.87, 5.37], [8.44, 6.09, 7.14], [8.44, 3.65, 8.74], [10.55, 4.87, 10.54], [8.47, 6.07, 12.5], [10.55, 4.87, 14.45], [8.43, 3.65, 16.24], [8.43, 6.09, 17.84], [10.55, 4.87, 19.6], [8.44, 3.65, 21.21], [4.22, 1.22, 2.62], [2.11, 2.43, 4.5], [2.11, 0.0, 6.26], [4.21, 1.21, 8.02], [2.11, 2.42, 9.93], [2.11, 2.46, 15.08], [4.2, 1.21, 16.94], [2.11, 0.0, 18.67], [2.11, 2.43, 20.47], [4.22, 1.22, 22.35], [6.33, 4.87, 2.62], [4.22, 6.09, 4.5], [4.22, 3.65, 6.26], [6.33, 4.88, 8.02], [4.23, 6.1, 9.93], [4.23, 3.65, 11.34], [4.24, 3.64, 13.66], [4.2, 6.08, 15.08], [6.33, 4.89, 16.94], [4.22, 3.65, 18.72], [4.22, 6.09, 20.47], [6.33, 4.87, 22.35], [8.44, 1.22, 2.62], [6.33, 2.43, 4.5], [6.33, -0.0, 6.26], [8.45, 1.21, 8.02], [6.33, 2.44, 9.86], [6.33, 0.01, 11.34], [6.33, 0.03, 13.66], [6.33, 2.44, 15.07], [8.46, 1.21, 16.94], [6.33, 0.0, 18.72], [6.33, 2.44, 20.47], [8.44, 1.22, 22.35], [10.55, 4.87, 2.62], [8.44, 6.09, 4.5], [8.44, 3.66, 6.26], [10.55, 4.87, 8.01], [8.43, 6.1, 9.93], [8.43, 3.65, 11.34], [8.41, 3.64, 13.66], [8.46, 6.08, 15.08], [10.55, 4.87, 16.99], [8.44, 3.65, 18.72], [8.44, 6.09, 20.47], [10.55, 4.87, 22.35], [2.11, 0.0, 11.28]], "top_of_the_easiest_route_A": [[4.22, 1.22, 0.0], [2.11, 2.44, 1.96], [2.11, 2.44, 23.01], [6.33, 4.87, 0.0], [4.22, 6.09, 1.96], [4.22, 6.09, 23.01], [8.44, 1.22, 0.0], [6.33, 2.44, 1.96], [6.33, 2.44, 23.01], [10.55, 4.87, 0.0], [8.44, 6.09, 1.96], [8.44, 6.09, 23.01], [2.11, 0.0, 1.16], [2.11, 0.0, 23.81], [4.22, 3.65, 1.16], [4.22, 3.65, 23.81], [6.33, 0.0, 1.16], [6.33, 0.0, 23.81], [8.44, 3.65, 1.16], [8.44, 3.65, 23.81], [2.16, 0.03, 3.78], [4.29, 1.26, 5.34], [2.19, 2.51, 7.15], [2.25, 0.07, 8.9], [4.58, 1.58, 10.26], [1.87, 2.43, 12.61], [3.99, 1.16, 14.36], [1.98, -0.09, 16.07], [2.0, 2.37, 17.83], [4.14, 1.18, 19.58], [2.06, -0.04, 21.18], [4.27, 3.69, 3.78], [6.4, 4.92, 5.42], [4.33, 6.15, 7.16], [4.35, 3.76, 8.84], [6.35, 5.06, 10.68], [4.08, 6.03, 12.54], [6.08, 4.78, 14.37], [4.1, 3.56, 15.99], [4.11, 6.03, 17.82], [6.25, 4.83, 19.58], [4.17, 3.62, 21.18], [6.38, 0.03, 3.77], [8.52, 1.26, 5.41], [6.45, 2.51, 7.13], [6.44, 0.1, 8.75], [8.61, 1.18, 10.65], [6.24, 2.44, 12.45], [8.35, 1.11, 14.41], [6.19, -0.08, 16.24], [6.22, 2.37, 17.8], [8.37, 1.17, 19.58], [6.27, -0.03, 21.21], [8.49, 3.68, 3.76], [10.63, 4.92, 5.4], [8.54, 6.14, 7.16], [8.62, 3.77, 8.74], [10.65, 4.86, 10.65], [8.41, 5.96, 12.59], [10.45, 4.76, 14.39], [8.31, 3.58, 16.24], [8.33, 6.02, 17.81], [10.48, 4.82, 19.59], [8.38, 3.62, 21.21], [4.24, 1.23, 2.62], [2.17, 2.48, 4.51], [2.2, 0.05, 6.3], [4.31, 1.3, 7.94], [2.26, 2.47, 9.98], [1.91, -0.15, 13.49], [1.94, 2.37, 15.16], [4.09, 1.16, 16.93], [2.02, -0.06, 18.66], [2.04, 2.4, 20.46], [4.2, 1.21, 22.34], [6.35, 4.89, 2.62], [4.28, 6.13, 4.51], [4.3, 3.71, 6.29], [6.43, 4.96, 8.11], [4.27, 6.13, 9.96], [4.05, 3.54, 13.18], [4.01, 6.0, 15.13], [6.19, 4.79, 16.93], [4.13, 3.6, 18.65], [4.15, 6.05, 20.46], [6.3, 4.86, 22.34], [8.46, 1.23, 2.63], [6.4, 2.48, 4.51], [6.42, 0.05, 6.27], [8.58, 1.27, 8.07], [6.64, 2.58, 9.82], [6.32, 0.08, 11.34], [6.17, -0.04, 13.67], [6.2, 2.31, 15.06], [8.33, 1.14, 16.96], [6.23, -0.05, 18.72], [6.26, 2.4, 20.45], [8.42, 1.2, 22.33], [10.57, 4.88, 2.63], [8.5, 6.12, 4.51], [8.53, 3.71, 6.26], [10.68, 4.95, 8.06], [8.57, 6.21, 9.95], [8.44, 3.71, 11.33], [8.25, 3.6, 13.67], [8.32, 5.98, 15.13], [10.45, 4.78, 16.97], [8.34, 3.6, 18.72], [8.37, 6.05, 20.46], [10.53, 4.86, 22.34], [3.38, 0.75, 11.84]]}, "run_times": ["search for forms and paths on the learned potential PET-MAD, 2 runs (111 atoms): 40 to 687 s each on 16 vCPUs (AMD EPYC 9755, Intel Xeon).", "force constants on the learned potential PET-MAD, from which DFT's optimiser starts, 6 runs (111 atoms): 31 to 79 s each on 8 vCPUs (AMD EPYC 9755, Intel Xeon).", "r²SCAN relaxations of forms, paths and saddles in the DFT code, 8 runs (111 atoms): 18 to 83 s each on one H100.", "search for forms and paths on the learned potential PET-MAD, 12 runs (111 to 127 atoms): 1 to 210 s each on 8 vCPUs (AMD EPYC, AMD EPYC 9755, Intel Xeon).", "r²SCAN single point, with a search for lower electronic states, in the DFT code, 6 runs (111 to 112 atoms): 464 to 1,000 s each on 8 vCPUs (AMD EPYC, AMD EPYC 9755, Intel Xeon).", "PBEsol stresses of the perfect crystal, for its lattice, in the DFT code (2 atoms): 5 s on 16 vCPUs (AMD EPYC).", "PBEsol single point, with a search for lower electronic states, in the DFT code, 3 runs (111 to 112 atoms): 267 to 384 s each on 8 vCPUs (AMD EPYC, AMD EPYC 9755).", "RPBE stresses of the perfect crystal, for its lattice, in the DFT code (2 atoms): 5 s on 16 vCPUs (AMD EPYC).", "RPBE single point, with a search for lower electronic states, in the DFT code, 3 runs (111 to 112 atoms): 218 to 431 s each on 8 vCPUs (AMD EPYC, AMD EPYC 9755).", "r²SCAN relaxations of forms, paths and saddles in the DFT code, 10 runs (127 atoms): 204 to 575 s each on 8 vCPUs (AMD EPYC, AMD EPYC 9755).", "r²SCAN single point, with a search for lower electronic states, in the DFT code, 10 runs (127 to 432 atoms): 33 to 190 s each on one H100.", "PBEsol single point, with a search for lower electronic states, in the DFT code, 4 runs (127 atoms): 19 to 20 s each on one H100.", "RPBE single point, with a search for lower electronic states, in the DFT code, 4 runs (127 atoms): 19 to 24 s each on one H100.", "r²SCAN single point, with a search for lower electronic states, in the DFT code (128 atoms): 28 s on one H200.", "PBEsol single point, with a search for lower electronic states, in the DFT code (128 atoms): 17 s on one H200.", "RPBE single point, with a search for lower electronic states, in the DFT code (128 atoms): 17 s on one H200.", "r²SCAN relaxation (127 atoms): 112 s on 8 vCPUs (AMD EPYC).", "r²SCAN relaxation (431 atoms): 20 s on one H100."]}